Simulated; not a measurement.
{"formula": "Tl2TiW3O12", "space_group": "C2", "property": "effective masses", "method": {"name": "r²SCAN without spin–orbit coupling or phonons, as the bare bands' conductivity masses, averaged over each edge's carriers at 300 K", "program": "The DFT code and BoltzTraP2 26.3.1"}, "notes": ["A carrier's mass is the harmonic mean over directions.", "The distance to the next band is the least at one k-point, among the states within 0.1 eV of the edge.", "Spin–orbit coupling on its heavy atoms can change the masses markedly.", "Coordinates of k are in the reciprocal axes of the conventional cell.", "The remaining notes are on the crystal's structure and ground state.", "In a wide-gap oxide of Ti, V, Nb, Ta, Mo or W, the gap in r²SCAN is typically 0 to 15% below the measured edge of absorption, by our tests."], "caution": "Some of these results are doubtful; see the notes after them.", "values": {"electron_mass_mₑ": 3.7, "electron_masses_by_direction_mₑ": {"along b": 2.4, "at 20° from the normal to the ab plane": 3.0, "at 20° from a": 15}, "electron_density_of_states_mass_mₑ": 6.3, "effective_density_of_conduction_states_at_300_K_per_cm3": 4e+20, "conduction_bottom_at": "near k = (0.6, 0, 0.21)", "distance_to_the_next_conduction_band_eV": 0.09, "hole_mass_mₑ": 4.1, "hole_masses_by_direction_mₑ": {"at 3° from a": 2.0, "along b": 6.2, "at 3° from the normal to the ab plane": 17}, "hole_density_of_states_mass_mₑ": 9.0, "effective_density_of_valence_states_at_300_K_per_cm3": 6.8e+20, "valence_top_at": "near k = (1.1, 0.01, −0.29)", "distance_to_the_next_valence_band_eV": 0.02}, "structure": {"cell": {"a": 12.247, "b": 7.465, "c": 7.182, "beta": 123.75}, "sites": [["Tl", "4c", 0.1342, 0, 0.3674], ["Ti", "2a", 0, 0.6143, 0], ["W", "2b", 0, 0.5747, 0.5], ["W", "4c", 0.2489, 0.3259, 0.0173], ["O", "4c", 0.0597, 0.6215, 0.3148], ["O", "4c", 0.1266, 0.4339, 0.055], ["O", "4c", 0.1272, 0.4196, 0.6877], ["O", "4c", 0.1278, 0.8021, 0.0597], ["O", "4c", 0.1301, 0.7874, 0.6862], ["O", "4c", 0.1824, 0.1059, 0.9407]], "relaxed_in": "r²SCAN", "starting_structure": "a guess, made by putting other elements into another crystal's structure, and relaxing or resizing it with learned potentials"}, "ground_state": {"method": "r²SCAN", "program": "dft", "energy_above_hull_meV_per_atom": 0, "magnetic_order": "none"}, "notes_on_the_results": {"on_the_method": {"known_error": "We have no test on bands as narrow as its electrons' and holes', whose masses depend strongly on the functional, and whose real carriers often hop as small polarons."}}, "run_times": {"this_property": ["r²SCAN single point with band energies, 5 runs (18 atoms, 36 k-points): from 8 s (bands at 57 k-points) to 58 s (bands at 320 k-points) on 16 vCPUs, summing to 2.4 min.", "r²SCAN single point with band energies (18 atoms, 36 k-points, bands at 2 k-points): 19 s on 4 vCPUs (Intel Xeon).", "BoltzTraP2, band interpolation and Boltzmann transport (18 atoms, 11 bands, 575 irreducible k-points): 10 s on 4 vCPUs (AMD EPYC).", "Together these used 41 vCPU-minutes."]}}